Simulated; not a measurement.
{"formula": "Ga4Sb2O9", "space_group": "Pbam", "property": "elastic stiffness", "method": {"name": "r²SCAN, from the stresses under strains of about 1% with the atoms relaxed, at 0 K", "program": "dft", "known_error": "In our tests of r²SCAN on semiconductors and insulators without moments, the bulk modulus was typically 6% from the measured one (167 crystals), and the shear modulus 4%, mostly too high (57)."}, "notes": ["The constants are the independent ones, in Voigt's notation, with x along a and y in the plane of a and b.", "The first three moduli are a polycrystal's, as Hill's means of Reuss's and Voigt's bounds, and they give the sound speeds and the Debye temperature. The hydrostatic bulk modulus is a single crystal's, in the limit of zero pressure. The minimum conductivity is Cahill's estimate of what vibrations alone would carry in the same solid fully disordered, at high temperature, and isn't the crystal's.", "An elastically stable crystal can still have unstable vibrations.", "The values leave out spin–orbit coupling.", "The remaining notes are on the crystal's structure and ground state.", "The gap in r²SCAN is typically 20 to 30% too narrow, by our tests."], "structure": {"cell": {"a": 8.041, "b": 8.121, "c": 5.875}, "sites": [["Ga", "4e", 0, 0, 0.2418], ["Ga", "4g", 0.1523, 0.3391, 0], ["Sb", "4h", 0.1855, 0.6727, 0.5], ["O", "2c", 0, 0.5, 0], ["O", "4g", 0.1274, 0.9013, 0], ["O", "4h", 0.1431, 0.9221, 0.5], ["O", "8i", 0.1406, 0.2033, 0.2588]], "relaxed_in": "r²SCAN", "starting_structure": "a guess, made by putting other elements into another crystal's structure, and relaxing or resizing it with learned potentials"}, "values": {"bulk_modulus_GPa": 108, "shear_modulus_GPa": 59.2, "young_modulus_GPa": 150, "poisson_ratio": 0.27, "elastically_stable": true, "elastic_constants_GPa": {"C11": 154, "C12": 79.1, "C13": 66.3, "C22": 151, "C23": 76.6, "C33": 233, "C44": 72.6, "C55": 54.1, "C66": 75.4}, "density_g_per_cm3": 5.77, "hydrostatic_bulk_modulus_GPa": 106, "bulk_modulus_bounds_GPa": [106, 109], "shear_modulus_bounds_GPa": [56.8, 61.5], "universal_anisotropy_index": 0.43, "bulk_over_shear_modulus": 1.82, "young_moduli_along_x_y_z_GPa": [109, 101, 188], "linear_compressibilities_along_x_y_z_per_TPa": [3.75, 3.63, 2.03], "longitudinal_sound_speed_km_per_s": 5.69, "transverse_sound_speed_km_per_s": 3.2, "mean_sound_speed_km_per_s": 3.56, "debye_temperature_K": 454, "minimum_lattice_thermal_conductivity_W_per_m_K": 1.2}, "ground_state": {"method": "r²SCAN", "program": "dft", "energy_above_hull_meV_per_atom": 0, "magnetic_order": "none"}, "run_times": {"this_property": ["r²SCAN relaxation in a fixed cell for the elastic constants, 7 runs (30 atoms, 48 k-points): from 14 s (2 steps) to 31 s (6 steps) on 16 vCPUs (AMD EPYC), summing to 3.0 min."]}}